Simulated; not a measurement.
{"formula": "Ca2CuF6", "space_group": "Cmce", "property": "effective masses", "method": {"name": "r²SCAN without spin–orbit coupling or phonons, as the bare bands' conductivity masses, averaged over each edge's carriers at 300 K", "program": "The DFT code and BoltzTraP2 26.3.1", "known_error": "We have no test on magnets or on bands as narrow as its electrons' and holes', whose masses depend strongly on the functional, and whose real carriers often hop as small polarons."}, "notes": ["A carrier's mass is the harmonic mean over directions.", "The distance to the next band is the least at one k-point, among the states within 0.1 eV of the edge.", "A density-of-states mass is that of one band with both spins which would hold as many carriers.", "The moments are held in their order, which a real crystal may have lost at 300 K. Another order, even of nearly the same energy, can halve or double a heavy mass.", "Values are capped at 50 mₑ. A heavier mass is only rough, and the interpolation's noise can make it far too light.", "Coordinates of k are in the reciprocal axes of the conventional cell.", "The remaining notes are on the crystal's structure and ground state.", "r²SCAN can choose the wrong magnetic order, or give one to a crystal that really has none."], "caution": "Some of these results are doubtful; see the notes after them.", "structure": {"cell": {"a": 15.794, "b": 5.411, "c": 5.405}, "sites": [["Ca", "8d", 0.3357, 0, 0], ["Cu", "4a", 0, 0, 0], ["F", "8e", 0.25, 0.2384, 0.25], ["F", "16g", 0.0837, 0.1766, 0.8224]], "relaxed_in": "r²SCAN", "starting_structure": "a guess, made by putting other elements into another crystal's structure, and relaxing or resizing it with learned potentials"}, "values": {"electron_mass_mₑ": "over 50", "electron_masses_by_direction_mₑ": {"along a": "over 50", "along c": "over 50", "along b": "over 50"}, "electron_density_of_states_mass_mₑ": 30, "effective_density_of_conduction_states_at_300_K_per_cm3": 4.1e+21, "conduction_bottom_at": "near k = (0, 0.52, 0.17)", "distance_to_the_next_conduction_band_of_its_spin_eV": 0.0, "distance_to_the_conduction_bottom_of_the_other_spin_eV": 3.17, "hole_mass_mₑ": 39, "hole_masses_by_direction_mₑ": {"along b": 26, "along c": 26, "along a": "over 50"}, "hole_density_of_states_mass_mₑ": 13, "effective_density_of_valence_states_at_300_K_per_cm3": 1.2e+21, "valence_top_at": "zone-boundary point k = (1, 0, 0)", "distance_to_the_next_valence_band_of_its_spin_eV": 0.0, "distance_to_the_valence_top_of_the_other_spin_eV": 0.24}, "ground_state": {"method": "r²SCAN", "program": "dft", "energy_above_hull_meV_per_atom": 4, "magnetic_order": "ferromagnetic", "kind_of_order_is_decided_in_this_method": false}, "notes_on_the_results": {"notes": ["Electrons, whose edge lies at a point near k = (0, 0.52, 0.17): 98 mₑ along a, 130 along c and 150 along b, with a harmonic mean of 120. Their density-of-states mass, that of one band with both spins which would hold as many carriers as all their valleys do, is 29.9 mₑ. At the edge's own wavevector, the next band of its spin lies 0.03 eV higher. Among the states within 0.1 eV of the edge, that vertical distance falls to zero. The other spin's edge lies about 3.17 eV higher.", "Holes, whose edge lies at the zone-boundary point k = (1, 0, 0): 26.1 mₑ along b, 26.3 along c and 1200 along a, with a harmonic mean of 38.9. Their density-of-states mass, that of one band with both spins which would hold as many carriers as all their valleys do, is 13.0 mₑ. At the edge's own wavevector, the next band of its spin lies 0.09 eV lower. Among the states within 0.1 eV of the edge, that vertical distance falls to zero. The other spin's edge lies about 0.24 eV lower.", "HSE06 puts the valence top in the other spin, so the holes' masses may differ from these.", "The gap of these bands, 2.38 eV, is well under HSE06's, 5.58, but HSE06 can overstate the gaps of such compounds, so either may be the nearer.", "The interpolation failed our checks on a uniform k-mesh of 216 points, so these masses are from one of 648, with any finer points near the band edges.", "The remaining notes are on the crystal's structure and ground state.", "The magnetic order is undecided, since the lowest states are too close to rank with confidence.", "The gap depends on the order: in r²SCAN and on the same k-points, another state, with opposed spins and no net moment, has a gap that is 0.05 eV wider.", "Without a U, the gap in r²SCAN of a compound with moments on an open d shell can be several times too narrow."]}, "run_times": {"this_property": ["r²SCAN single point with band energies, 10 runs (18 atoms, 200 k-points, spin-polarised): from 13 s (bands at 1 k-point) to 56 s (bands at 320 k-points) on 16 vCPUs, summing to 5.8 min.", "BoltzTraP2, band interpolation and Boltzmann transport, 2 runs (18 atoms, 6 bands): 6 s (50 irreducible k-points) and 7 s (218 irreducible k-points) on 4 vCPUs (AMD EPYC).", "Together these used 94 vCPU-minutes."]}}